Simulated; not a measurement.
{"formula": "Fr2PbBr2Cl2", "space_group": "I4/mmm", "property": "orbital make-up of the electronic states", "method": {"name": "r²SCAN+rVV10, with Löwdin's projections of the states", "program": "our DFT code", "known_error": "In our tests on 61 crystals, our DFT code and VASP agreed within 0.05 eV on a centre and 1 point on a share nine times in ten, but another choice of orbitals often changes a share by 10 to 60% of itself, and typically moves a centre by 0.1 eV, or by 0.3 for an early metal's d and 0.7 for a metal's p."}, "notes": ["Our DFT code projects the states on free atoms' orbitals, made orthogonal by Löwdin's method, and our own script averages over energy, so counts and shares are approximate.", "A shell's centre is the mean energy of the middle 80% of its filled states, over all its element's atoms, and its marks are the means around their 10% and 90% points. Its count includes its share of the bonds, so a formally empty shell has one too.", "Energies are from the valence-band top, and states are counted down to −17 eV. A shell may have gaps between its marks, so its centre is a mean and needn't be a level. Weight in a distant band can pull a mark far out, and the centre too.", "The shares of the highest filled and the lowest empty state are means over any states that are degenerate with them. Those within 0.3 eV can differ, since a flatter band nearby can outweigh that state.", "The rest of the states lies in shells that aren't named, such as most elements' outer s, or in no orbital, as between the atoms. Most metals' empty p shells aren't projected on, so their neighbours' counts and shares take in part of that weight.", "These states are calculated without spin–orbit coupling, which would split Br 4p and Pb 6p.", "The remaining notes are on the crystal's structure and ground state.", "Nearly all the compounds of Fr from which the hull is built are copies of like elements' compounds, so a missing competing phase is likelier than usual.", "Without spin–orbit coupling, the gap in r²SCAN+rVV10 of a halide of Tl or Pb is typically about 10% too narrow.", "With spin–orbit coupling a gap in r²SCAN+rVV10 is usually too narrow, so it needn't be nearer the real one than the gap without."], "values": {"filled_shells": {"Pb 6s": {"electrons_per_atom": 2.0, "centre_eV": -6.55, "lower_mark_eV": -9.0, "upper_mark_eV": -0.8}, "Pb 6p": {"electrons_per_atom": 1.4, "centre_eV": null, "lower_mark_eV": null, "upper_mark_eV": -2.1}, "Br 4p": {"electrons_per_atom": 5.6, "centre_eV": -1.59, "lower_mark_eV": -2.5, "upper_mark_eV": -1.1}, "Cl 3p": {"electrons_per_atom": 5.6, "centre_eV": -2.77, "lower_mark_eV": -4.6, "upper_mark_eV": -1.9}}, "shares_within_0.3_eV_of_the_valence_band_top_percent": {"Cl 3p": 37, "Br 4p": 31, "Pb 6s": 27, "Pb 6p": 2, "the rest": 2}, "shares_within_0.3_eV_of_the_conduction_band_bottom_percent": {"Pb 6p": 80, "Br 4p": 2, "Cl 3p": 2, "the rest": 16}, "shares_of_the_highest_filled_state_percent": {"Cl 3p": 44, "Pb 6s": 30, "Br 4p": 25, "the rest": 2}, "shares_of_the_lowest_empty_state_percent": {"Pb 6p": 80, "Br 4p": 2, "the rest": 18}}, "structure": {"cell": {"a": 5.619, "c": 18.225}, "sites": [["Fr", "4e", 0, 0, 0.3634], ["Pb", "2a", 0, 0, 0], ["Br", "4e", 0, 0, 0.1646], ["Cl", "4c", 0, 0.5, 0]], "relaxed_in": "r²SCAN+rVV10", "starting_structure": "a guess, made by putting other elements into another crystal's structure, with its cell estimated from like compounds, by learned potentials and a fit to DFT's volumes"}, "ground_state": {"method": "r²SCAN+rVV10", "program": "our DFT code", "energy_above_hull_meV_per_atom": 1, "magnetic_order": "none"}, "notes_on_the_results": {"notes": ["Part of Pb 6p lies far down, among the s bands, which pull its lower mark down to −14.9 eV, and can pull its centre too, which comes out at −5.20 eV, so neither is given as a value."]}, "run_times": {"this_property": ["Our DFT code, r²SCAN+rVV10 single point with density of states (7 atoms, 5×5×5 k-mesh, 11×11×11 k-mesh for the density of states): 27 s on 16 vCPUs (Intel Xeon)."]}}